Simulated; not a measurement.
{"material": "P6₃mc MoN(10-10) on Pmc2₁ InGaN₂(100) [wurtzite (11-20)]", "family": "metals on semiconductors and insulators", "design": {"substrate": "InGaN2", "film": "MoN", "fit": 1}, "method": "One abrupt interface between two stoichiometric slabs in vacuum, at 0 K, with the film strained to the substrate. Indices are on the axes of each space group's standard setting. Each crystal was relaxed beforehand in r²SCAN+rVV10 in VASP. The learned potential PET-MAD ranked its faces and endings, and with D3 chose the arrangement, and but for magnetic metals and some other magnets set the film's thinning and inner displacements and each slab's far face, which DFT holds as they are. r²SCAN+rVV10 in our DFT code (PAW, 480 eV, dipole correction) relaxed up to 6 Å on each side of the interface, and the same atoms of each slab alone, for up to three pairs of endings. The values are those of the pair with the highest work of separation less the cost of its two cuts, which is the potential's less what the bare slabs gain in DFT. Band edges are those of the unstrained bulk crystals in HSE06, plus any spin–orbit shift from r²SCAN in VASP, lined up by the atoms' potentials in each slab's middle, and followed to the interface along any field there.", "check_against_measurements": {"summary": "The barriers were compared with published measurements on 249 pairs, whatever face was measured and with a pair's two barriers related by its measured gap, and were 0.45 eV off for electrons and 0.53 for holes (root mean square), with the largest misses on wide gaps. Their differences between two substrates under one metal beat predicting none, though for electrons only narrowly without the gaps of over 5 eV, but those between two metals on one substrate didn't: they were 0.44 eV off against 0.38, though 70% of those measured at 0.2 eV or more had the right sign. The works were compared with those of 62 pairs, mostly from liquid drops on ceramics or glass and then raised by 28% (the median by which the solid metals' calculated surface energies exceed their liquids' measured surface tensions), and were 0.76 J/m² too high on average, most of all on nitrides, SiC and diamond, and their differences were worse than predicting none (1.04 against 0.54 J/m²). The dipole is unchecked. Where two metals' barriers were calculated to differ by 0.65 eV or more, the measured difference was typically a third of that, so a ranking of metals is the calculation's, and may not hold in real contacts. The 25 electron barriers that were calculated at 0.6 eV or less, with 1.5 eV or more for holes, were 0.5 eV too low on average. About a fifth of the library was added after this comparison: most of its magnets, ordered alloys and semimetals, every crystal of over 24 atoms, and those with Pr, Nd or a noble gas. Eleven electron barriers with those metals, seven of them Cr's, were then 0.77 eV off, or 0.43 without Cr on BN, which was 2.2 eV too low. Three more were stopped unfinished.", "properties": {"electron barrier": {"bar": "missed, with an error in a change of substrate of 0.63 eV, against a bar of 0.40 and 1.31 for predicting no change", "least_change_taken_as_resolved": "0.65 eV"}, "hole barrier": {"bar": "missed, with an error in a change of substrate of 0.80 eV, against a bar of 0.40 and 1.71 for predicting no change", "least_change_taken_as_resolved": "0.8 eV"}}, "failed": {"a barrier's change between two metals on one substrate": "an error of 0.44 eV, against a bar of 0.40 and 0.38 for predicting no change", "work of separation": "an error in a change of 1.04 J/m², against a bar of 0.45 and 0.54 for predicting no change"}}, "known_limit": "Against measurements of liquid metals on crystals with a gap, this method's works of separation did worse than predicting no change. They are those of ideal, clean faces, and can be many times the measured ones, above all on diamond, SiC and nitrides.", "warnings": ["Under this face, InGaN₂'s ordered cell has planes with unlike shares of In and Ga, where a random alloy's are alike. So its bare levels and the values belong to this ordering and ending, and needn't be the alloy's.", "InGaN₂ is a small ordered cell, which stands for a crystal whose mixed atoms are usually disordered. Its gap and band edges may differ from a random one's by a few tenths of an eV.", "Nothing tests how far the two crystals would react in time, or whether this interface could be grown. Other faces, endings or oxygen contents can give very different values."], "caution": "Some of these results are doubtful; see the notes after them.", "substrate": {"formula": "InGaN2", "space_group": "Pmc2_1", "lattice_lengths_A": [3.341, 5.848, 5.45], "face": "(100)", "cells_in_the_ending": 1, "outer_planes_before_relaxing": "In₂N₂, Ga₂N₂ at 1.7 Å", "on_the_relaxed_bare_face": "each element's outermost atom lies at a depth of 0.0 Å for N, 0.1 Å for In and 1.6 Å for Ga", "hse06_gap_eV": 1.59, "r2scan_rvv10_gap_without_spin_orbit_coupling_eV": 0.82, "spin_orbit_coupling_included": true, "bare_ionisation_energy_eV": 5.53, "bare_electron_affinity_eV": 3.94}, "film": {"formula": "MoN", "space_group": "P6_3mc", "lattice_lengths_A": [5.733, 5.733, 5.637], "face": "(10-10)", "cells_in_the_ending": 1, "outer_planes_before_relaxing": "N₂, Mo₄ at 0.8 Å, N₂ at 1.7 Å, N₂ at 2.5 Å", "on_the_relaxed_bare_face": "each element's outermost atom lies at a depth of 0.0 Å for N and 0.7 Å for Mo", "note": "The lattice lengths are the unstrained crystal's, and the bare levels the strained film's.", "bare_work_function_eV": 4.7}, "fit": "1 cell of MoN(10-10) on 1 of InGaN₂(100), with [0001] along [001], in 31.9 Å² and 104 atoms; the film is strained by +2.0% and −3.3% in the plane and +1.0% along its normal", "values": {"electron_barrier_eV": -0.37, "hole_barrier_eV": 1.97, "work_of_separation_J_per_m2": 2.21, "shortest_distance_across_A": 1.86, "interface_dipole_eV": 1.14}, "standard_errors": {"electron_barrier_eV": 0.37, "hole_barrier_eV": 0.37, "interface_dipole_eV": 0.37}, "definitions": {"electron_barrier_eV": "The substrate's conduction edge less the Fermi level.", "hole_barrier_eV": "The Fermi level less the substrate's valence edge.", "work_of_separation_J_per_m2": "The energy to part the interface into two relaxed slabs, with the film still strained.", "shortest_distance_across_A": "The shortest distance between an atom of the substrate and one of the film.", "interface_dipole_eV": "How far joining raises the film's levels against the substrate's, from where a common vacuum level puts them.", "standard_errors": "Rough allowances for tied endings, a field in a slab, charge in r²SCAN's bands or a semimetal's gap on the k-mesh. They aren't statistical, and leave out the method's own error."}, "search": ["the learned potential PET-MAD, with D3's dispersion, relaxed 64 placings of 4 pairs of endings, and has a work of separation of 2.40 J/m² for this one", "InGaN₂ ends, before relaxing and in one cell of its face, in In₂N₂, Ga₂N₂ at 1.7 Å", "MoN ends, before relaxing and in one cell of its face, in N₂, Mo₄ at 0.8 Å, N₂ at 1.7 Å, N₂ at 2.5 Å", "InGaN₂'s indices are on its ordered cell's axes, and its (100) is the (11-20) face of its parent wurtzite"], "other_endings": ["in the same DFT with MoN ending in another arrangement of the same planes, which ranks 0.18 J/m² behind: electron barrier −0.38 eV, hole barrier 1.98 eV, dipole +1.26 eV and work of separation 1.96 J/m², with a bare work function of 4.81 eV for MoN and Mo–N nearest across (its joined cell's furthest atom, of Mo, moved 0.80 Å; less sure, for charge in r²SCAN's own bands, a negative barrier and a slab that may have changed form)", "in the same DFT with InGaN₂ ending in Ga₂N₂, In₂N₂ at 1.7 Å, which ranks 0.27 J/m² behind: electron barrier −0.27 eV, hole barrier 1.86 eV, dipole −0.15 eV and work of separation 1.95 J/m², with a bare ionisation energy of 6.71 eV for InGaN₂ and N–Ga nearest across (its joined cell's furthest atom, of Mo, moved 0.42 Å; less sure, for charge in r²SCAN's own bands, a negative barrier and a slab that may have changed form)"], "bonding": "shortest distance across 1.86 Å (Mo–N, the film's atom first); contacts within 1.17 times their covalent radii and 0.7 Å of both atoms' shortest: Mo–N 6.3 per nm² at 1.86–2.14 Å, Mo–In 6.3 per nm² at 2.78–2.80 Å", "structure": {"cell_A": [[5.45, 0.0, 0.0], [0.0, 5.848, 0.0], [0.0, 0.0, 51.2]], "symbols": "Ga Ga N N In In N N Ga Ga N N In In N N Ga Ga N N In In N N Ga Ga N N In In N N Ga Ga N N In In N N Ga Ga N N In In N N Ga Ga N N In In N N N N Mo Mo Mo Mo N N N N Mo Mo Mo Mo N N N N Mo Mo Mo Mo N N N N Mo Mo Mo Mo N N N N Mo Mo Mo Mo N N N N Mo Mo Mo Mo N N", "substrate_atoms": 56, "positions_from_the_learned_potential_A": [[2.82, 3.64, 7.12], [0.09, 2.21, 7.12], [4.62, 3.78, 6.79], [1.89, 2.07, 6.79], [5.43, 4.88, 8.43], [2.7, 0.97, 8.43], [2.15, 4.76, 8.53], [4.87, 1.09, 8.53], [2.74, 3.85, 10.21], [0.01, 2.0, 10.21], [4.68, 3.78, 10.15], [1.96, 2.07, 10.16], [0.0, 4.84, 11.84], [2.73, 1.01, 11.84], [2.17, 4.77, 11.84], [4.9, 1.08, 11.84], [2.73, 3.86, 13.51], [0.01, 1.99, 13.51], [4.68, 3.76, 13.51], [1.95, 2.09, 13.51], [0.0, 4.84, 15.18], [2.73, 1.01, 15.18], [2.17, 4.77, 15.18], [4.9, 1.08, 15.18], [2.73, 3.86, 16.85], [0.01, 1.99, 16.85], [4.68, 3.76, 16.85], [1.95, 2.09, 16.85], [0.0, 4.84, 18.52], [2.73, 1.01, 18.52], [2.17, 4.77, 18.52], [4.9, 1.08, 18.52], [2.73, 3.86, 20.19], [0.01, 1.99, 20.19], [4.68, 3.76, 20.19], [1.95, 2.09, 20.19], [0.0, 4.84, 21.86], [2.73, 1.01, 21.86], [2.17, 4.77, 21.86], [4.9, 1.08, 21.86], [2.73, 3.86, 23.54], [0.01, 1.99, 23.54], [4.68, 3.76, 23.54], [1.95, 2.09, 23.54], [5.44, 4.85, 25.2], [2.73, 1.01, 25.2], [2.15, 4.78, 25.18], [4.89, 1.08, 25.21], [2.69, 3.85, 26.77], [0.01, 1.98, 26.84], [4.63, 3.75, 26.85], [1.96, 2.08, 26.92], [4.97, 4.66, 28.72], [2.69, 1.25, 28.71], [2.13, 4.76, 28.45], [5.0, 1.1, 28.52], [3.83, 1.1, 44.41], [3.61, 4.03, 44.41], [5.01, 5.33, 43.71], [5.03, 2.7, 43.65], [2.43, 2.41, 43.71], [2.41, 5.62, 43.65], [0.9, 1.11, 43.0], [1.09, 4.03, 43.0], [3.81, 5.54, 42.07], [3.63, 2.62, 42.07], [2.31, 1.06, 41.38], [2.37, 4.19, 41.21], [5.13, 3.98, 41.38], [5.07, 1.26, 41.2], [0.92, 5.55, 40.45], [1.07, 2.62, 40.45], [3.86, 4.1, 39.61], [3.58, 1.17, 39.61], [5.11, 2.47, 38.81], [5.06, 5.71, 38.74], [2.34, 5.39, 38.8], [2.38, 2.79, 38.74], [0.84, 4.08, 37.94], [1.13, 1.16, 37.93], [3.79, 2.64, 37.09], [3.64, 5.55, 37.09], [2.33, 3.98, 36.39], [2.36, 1.27, 36.15], [5.09, 1.06, 36.38], [5.05, 4.2, 36.14], [0.91, 2.64, 35.45], [1.06, 5.56, 35.45], [3.85, 1.2, 34.61], [3.56, 4.13, 34.61], [5.05, 5.45, 33.82], [5.05, 2.8, 33.72], [2.37, 2.53, 33.81], [2.36, 5.72, 33.72], [0.9, 1.23, 33.06], [1.07, 4.14, 33.03], [3.56, 5.48, 32.08], [3.86, 2.55, 32.05], [2.28, 1.26, 31.47], [2.21, 4.54, 30.27], [5.12, 4.18, 31.46], [5.16, 1.57, 30.4], [0.76, 5.81, 30.76], [1.2, 2.87, 30.55]], "relaxed_positions_A": [[2.82, 3.64, 7.12], [0.09, 2.21, 7.12], [4.62, 3.78, 6.79], [1.89, 2.07, 6.79], [5.43, 4.88, 8.43], [2.7, 0.97, 8.43], [2.15, 4.76, 8.53], [4.87, 1.09, 8.53], [2.74, 3.85, 10.21], [0.01, 2.0, 10.21], [4.68, 3.78, 10.15], [1.96, 2.07, 10.16], [0.0, 4.84, 11.84], [2.73, 1.01, 11.84], [2.17, 4.77, 11.84], [4.9, 1.08, 11.84], [2.73, 3.86, 13.51], [0.01, 1.99, 13.51], [4.68, 3.76, 13.51], [1.95, 2.09, 13.51], [0.0, 4.84, 15.18], [2.73, 1.01, 15.18], [2.17, 4.77, 15.18], [4.9, 1.08, 15.18], [2.73, 3.86, 16.85], [0.01, 1.99, 16.85], [4.68, 3.76, 16.85], [1.95, 2.09, 16.85], [0.0, 4.84, 18.52], [2.73, 1.01, 18.52], [2.17, 4.77, 18.52], [4.9, 1.08, 18.52], [2.73, 3.86, 20.19], [0.01, 1.99, 20.19], [4.68, 3.76, 20.19], [1.95, 2.09, 20.19], [0.0, 4.84, 21.86], [2.73, 1.01, 21.86], [2.17, 4.77, 21.86], [4.9, 1.08, 21.86], [2.73, 3.86, 23.54], [0.01, 1.99, 23.54], [4.68, 3.76, 23.54], [1.95, 2.09, 23.54], [5.44, 4.85, 25.21], [2.73, 1.02, 25.22], [2.15, 4.79, 25.15], [4.9, 1.09, 25.22], [2.69, 3.85, 26.74], [-0.0, 1.98, 26.9], [4.63, 3.74, 26.83], [1.94, 2.1, 26.9], [4.89, 4.75, 28.68], [2.7, 1.27, 28.69], [2.24, 4.81, 28.41], [4.9, 1.12, 28.55], [3.69, 1.21, 44.34], [3.47, 4.14, 44.35], [4.87, 5.44, 43.65], [4.89, 2.81, 43.59], [2.29, 2.52, 43.65], [2.27, 5.74, 43.59], [0.76, 1.22, 42.94], [0.95, 4.14, 42.94], [3.68, 5.66, 42.0], [3.49, 2.73, 42.0], [2.17, 1.17, 41.32], [2.23, 4.3, 41.14], [4.99, 4.09, 41.32], [4.93, 1.37, 41.14], [0.78, 5.66, 40.39], [0.94, 2.73, 40.39], [3.72, 4.21, 39.54], [3.44, 1.28, 39.54], [4.97, 2.58, 38.74], [4.92, 5.83, 38.68], [2.2, 5.5, 38.74], [2.24, 2.9, 38.68], [0.71, 4.19, 37.88], [0.99, 1.27, 37.87], [3.65, 2.75, 37.02], [3.5, 5.66, 37.03], [2.19, 4.09, 36.32], [2.22, 1.38, 36.08], [4.95, 1.17, 36.32], [4.91, 4.31, 36.08], [0.79, 2.74, 35.38], [0.9, 5.68, 35.37], [3.71, 1.31, 34.53], [3.43, 4.25, 34.53], [4.92, 5.54, 33.72], [4.93, 2.96, 33.71], [2.22, 2.64, 33.74], [2.21, 5.86, 33.67], [0.73, 1.36, 32.92], [0.96, 4.24, 32.95], [3.49, 5.61, 31.92], [3.73, 2.67, 31.96], [2.22, 1.34, 31.45], [2.14, 4.52, 30.24], [5.03, 4.22, 31.4], [5.07, 1.64, 30.61], [0.78, 5.81, 30.71], [1.1, 2.91, 30.38]], "largest_force_eV_per_A": 0.049}, "notes_on_the_results": {"warnings": ["The Fermi level has reached r²SCAN's own conduction band, whose carriers hold it back, so the barriers are less sure. The edges are read just behind the relaxed atoms.", "A negative barrier's size isn't reliable, since the edges were corrected after the charge had settled, and the k-mesh misses the band's extremum. It means that there is little or no barrier, and that the other is about the gap.", "In the joined cell, through much of the slab of MoN, some distances between neighbours have changed by about 0.3 Å beyond any strain, so it may no longer have the structure that is named."]}, "run_times": ["structure search with the learned potential PET-MAD and D3 (104 atoms): 318 s on 16 vCPUs (AMD EPYC).", "r²SCAN+rVV10 potentials and edges of a bulk crystal in our DFT code (8 atoms): 4 s on 16 vCPUs (AMD EPYC).", "HSE06 band edges of a bulk crystal in our DFT code (8 atoms): 22 s on 16 vCPUs (AMD EPYC).", "r²SCAN+rVV10 relaxation of a slab in our DFT code, 8 runs (48 to 104 atoms): 69 to 1,053 s each on 16 vCPUs (AMD EPYC, Intel Xeon).", "r²SCAN+rVV10 single point of a slab in our DFT code, 7 runs (48 to 104 atoms): 28 to 272 s each on 16 vCPUs (AMD EPYC)."]}